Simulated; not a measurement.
{"property": "binding of a point defect to a dislocation", "host": "W", "host_structure": "bcc", "dislocation": "1/2⟨111⟩ 71° mixed dislocation", "burgers_vector": "1/2⟨111⟩, 2.73 Å long", "line": "⟨111⟩", "glide_plane": "{110}", "defect": "Pt in place of W", "series": ["Substitutes for W, and its vacancy, at the 1/2⟨111⟩ 71° mixed dislocation in W, by defect", "Pt in place of W at the dislocations of W, by dislocation", "Substitutional Pt at the 1/2⟨111⟩ 71° mixed dislocation in bcc elements, by host"], "definition": "The defect's energy in the perfect crystal less that at its best place found at the core, each over the same cell without it, so that a positive value means attraction. The defect is defined by the atoms added and removed, and may take any shape.", "cell": "A periodic cell of 609 atoms, 8.2 Å long along the line, has two straight dislocations of opposite sign. Each lies 22 Å from the nearest other, and the cell was strained to cancel its mean normal stresses across the line, which leaves shear stresses of up to 0.9 GPa. One dislocation takes the defect.", "method": "Plane-wave PAW DFT in our DFT code, at 0 K, with no vibrations or spin–orbit coupling. Every run has a cutoff of 330 eV (the middle of its fade, and below the program's default for many elements), with our DFT code's larger frozen core for W, and Gaussian smearing of 0.25 eV. PBEsol relaxed the structures, at its own lattice. The values in r²SCAN and RPBE are single points on those, scaled to each one's own volume. Each supercell's energy follows our DFT code's search for lower electronic states, magnetic ones included. The reference is a perfect supercell of 216 atoms with the same length along the line. Forces are under 0.02 eV/Å, with the atoms over 11 Å across the line from the defect held, on a 1×1×2 k-mesh that is shifted by a quarter step. Half-shifted meshes of 2×2×8 and 3×3×8 in the two cells, run from the same moments with no new search, change PBEsol's binding by -0.12 eV, which is added to each method's value. They also decide between places within 0.08 eV.", "search": "At the core the learned potential PET-MAD made 31 relaxations, from unlike sites and from random leaps. DFT relaxed 6 structures: the lowest of those and some sites picked for their strain or bonding. The perfect crystal was searched likewise, with 1 in DFT.", "known_errors": "This kind of calculation narrowly missed its check against measurements. r²SCAN gave 9 of 13 bindings within a factor of 1.5 (median error 18%), while H in Al, N in Fe, O in Ta and Ag in Al were 36 to 70% too weak. Differences between like cases had 13 of 16 signs right, but a median error of 53%, where 50% was allowed. That covers only the hosts Al, Fe, Ni, Cu, Ag, Ta and W. In a test with embedded-atom potentials, this cell bound a vacancy 9% more strongly in W and 9% more strongly in Fe than a cell over twice as wide. In 5 DFT repeats, a line at least half as long again changed the binding by 0.015 eV (3%) on average. In 11 random cases, a search twice as wide and from another seed changed none by over 0.03 eV (3%). On nine bindings in Al, Cu, Mo and W, eight of them in smaller cells, r²SCAN in VASP differed by 0.012 eV (2%) on average, and by at most 0.035 eV (9%). On 27 in Al, Nb and Ta it differed by 0.029 eV (4%) on average, and most for Fe, whose moments differed too: by 0.12 eV (14%) in Ta, and by 0.23 eV in Nb, where our DFT code found no binding. In 58 tests of r²SCAN, PBEsol and RPBE on small cells, these settings gave forces within 0.5% of those at 600 eV with the default cores.", "binding_energy_eV": {"PBEsol": 1.3, "r²SCAN": 1.3, "RPBE": 1.26}, "agreement": "All find attraction. They span 0.04 eV, or 3% of their mean size.", "by_place": {"about": "PBEsol's binding at each unlike place that it relaxed, on the relaxations' mesh, plus the finer meshes' change of the best place's binding. So the other rows can be 0.1 eV off.", "columns": ["x from the core's middle (Å)", "y", "the clean site's volume (% over the crystal's)", "nearest atoms", "binding (eV)"], "rows": [[-0.8, 1.8, 13.0, "10 W at 2.60–3.06 Å", 1.3], [0.8, 1.8, 12.7, "10 W at 2.60–3.06 Å", 1.28], [-1.2, -0.5, -3.1, "12 W at 2.53–3.12 Å", 1.24], [1.2, -0.5, -2.9, "12 W at 2.53–3.14 Å", 1.21], [0.0, -2.8, -5.1, "14 W at 2.65–3.15 Å", 0.14], [-16.2, 0.2, -0.1, "14 W at 2.76–3.12 Å", -0.04, "between the dislocations"]]}, "structures_in_PBEsol": {"about": "Of the main states. Atoms are given in Å from the guest, with z along the line, and at the core y normal to {110}. The crystal's nearest neighbours are 2.73 Å apart. A Löwdin charge depends on its basis, and suits only a comparison of the two places.", "clean_core": {"atoms_unlike_the_crystal's_by_common_neighbour_analysis_in_2.73_ang_of_line": {"other": 4}}, "at_the_core": {"ang_from_the_core's_middle": 2.0, "side": "away from the extra half-plane (stretched)", "clean_site's_Voronoi_volume_percent_over_the_crystal's": 13.0, "nearest_atoms": "10 W at 2.60–3.06 Å", "ang_off_its_site": 0.86, "host_atoms_that_moved_over_0.3_bonds": 0, "Lowdin_charge_e": 0.36, "moment_added_to_the_cell_muB": 0.0, "atoms": ["Pt 0.00 0.00 0.00", "W 0.85 2.27 -0.94", "W -0.46 -2.27 -1.35", "W -0.42 -2.30 1.40", "W -0.93 0.06 2.59", "W 2.55 0.08 1.14", "W -0.83 0.07 -2.81", "W 0.83 2.16 1.84", "W 2.47 0.12 -1.64", "W 1.89 -2.26 -0.45", "W -1.98 2.19 0.80", "W -2.79 -2.14 0.55", "W -2.02 2.25 -1.90", "W 1.91 -2.28 2.30", "W -3.61 0.17 -1.12", "W -3.64 0.17 1.62"]}, "in_the_perfect_crystal": {"nearest_atoms": "14 W at 2.76–3.13 Å", "ang_off_its_site": 0.01, "host_atoms_that_moved_over_0.3_bonds": 0, "Lowdin_charge_e": 0.41, "moment_added_to_the_cell_muB": 0.0, "atoms": ["Pt 0.00 0.00 0.00", "W 0.00 0.01 -2.76", "W 0.00 0.01 2.76", "W -1.31 -2.26 0.92", "W 1.31 -2.26 -0.92", "W -2.61 0.01 -0.92", "W 2.61 0.01 0.92", "W 1.31 2.27 -0.92", "W -1.30 2.27 0.92", "W -1.27 -2.20 -1.80", "W 1.27 -2.19 1.80", "W 2.55 0.01 -1.80", "W -2.55 0.01 1.80", "W -1.27 2.21 -1.80", "W 1.27 2.21 1.80"]}}, "run_times": ["PBEsol relaxation of the host alone in the dipole's cell, with a search for lower electronic states, in our DFT code (609 atoms): 134 s on one H200.", "a search of a defect's sites and shapes, with the learned potential PET-MAD, 2 runs (216 to 609 atoms): 65 to 141 s each on 16 vCPUs (AMD EPYC).", "PBEsol relaxation of the defect in the dipole's cell, with a search for lower electronic states, in our DFT code, 6 runs (609 atoms): 125 to 148 s each on one H100.", "PBEsol single point of the host alone in the dipole's cell, on a finer mesh, in our DFT code (609 atoms): 82 s on one H100.", "PBEsol single point of the defect in the dipole's cell, on a finer mesh, in our DFT code, 3 runs (609 atoms): 91 to 92 s each on one H100.", "r²SCAN single point of the defect in the dipole's cell, with a search for lower electronic states, in our DFT code (609 atoms): 193 s on one H100.", "r²SCAN single point of the host alone in the dipole's cell, with a search for lower electronic states, in our DFT code (609 atoms): 190 s on one H200.", "RPBE single point of the defect in the dipole's cell, with a search for lower electronic states, in our DFT code (609 atoms): 108 s on one H100.", "RPBE single point of the host alone in the dipole's cell, with a search for lower electronic states, in our DFT code (609 atoms): 99 s on one H100.", "PBEsol relaxation of the host alone in the perfect supercell, with a search for lower electronic states, in our DFT code (216 atoms): 1,036 s on 8 vCPUs (AMD EPYC).", "PBEsol relaxation of the defect in the perfect supercell, with a search for lower electronic states, in our DFT code (216 atoms): 1,140 s on 8 vCPUs (AMD EPYC).", "PBEsol single point of the host alone in the perfect supercell, on a finer mesh, in our DFT code (216 atoms): 25 s on one H200.", "PBEsol single point of the defect in the perfect supercell, on a finer mesh, in our DFT code (216 atoms): 25 s on one H100.", "r²SCAN single point of the defect in the perfect supercell, with a search for lower electronic states, in our DFT code (216 atoms): 29 s on one H100.", "r²SCAN single point of the host alone in the perfect supercell, with a search for lower electronic states, in our DFT code (216 atoms): 1,299 s on 8 vCPUs (AMD EPYC).", "RPBE single point of the defect in the perfect supercell, with a search for lower electronic states, in our DFT code (216 atoms): 19 s on one H100.", "RPBE single point of the host alone in the perfect supercell, with a search for lower electronic states, in our DFT code (216 atoms): 767 s on 8 vCPUs (AMD EPYC)."]}